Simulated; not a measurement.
{"series": "Reactions with Si2H6 in the gas: silylation, by its Si–SiH3, at a precursor's hfac", "what_changes": "the precursor, which may be a fragment of one or the product of its earlier exchanges, and may never have been made", "about": "These values are gathered from the members' own records, and the series may have further members that aren't given here. A pair of members is compared in the methods that have both. The methods disagree on it if two put it in opposite orders, each by more than any stated margin, and it's otherwise too close to tell if one is within that margin. Signs are counted likewise. A percentage is null where the mean size is within the margin. Agreement between methods doesn't show that they're right.", "quantities": [{"quantity": "the reaction's enthalpy at 298 K, in kJ/mol", "methods_and_checks": ["Single points in def2-TZVPD in PySCF, on ωB97X-D3(BJ) structures (or in a few cases ωB97X-V's) that the learned potential OrbMol-v2 proposed, with harmonic thermal terms. Each is one reaction of free molecules in the gas, which was listed by rule, and the pair may react faster in another way. Against measurements on small molecules, ωB97M-V missed three of our five marks. Its reaction enthalpies are off by 7 kJ/mol on average (8%) in 27 cases with no transition metal, which passed, and by 20 (24%) in 14 with one, which missed. Its 16 rates of abstraction are off threefold on average, which passed. Its 12 other rates are off twentyfold, and their changes between like cases by 106%, which missed. The worst are its only two of transition metals: Ti(NMe2)4 with NH3 is ten million times too slow, for no known reason, and Fe(CO)4 with H2, which changes spin, 20,000 times too fast. Its 20 activation energies are off by 7 kJ/mol (42%), which missed. In that order CCSD(T), which lacks that Ti case, is off by 6%, 16%, elevenfold, eightfold and 21%. Four more cases have no calculated rate. Nearly all the rates are of silanes and germanes, and none is of Mo, W, Ru, Rh or Ir, nor of an exchange between centres, a silylation, an addition to an oxo or a transfer of O."], "members": [{"member": "Ir(hfac)(CO)2 + Si2H6 → Ir(SiH3)(CO)2 + SiH3OC(CF3)(CHC(CF3)(O)) (hfac is hexafluoroacetylacetonate, C5HO2F6)", "ωB97M-V": 77.7, "PW6B95-D3(BJ)": 77.6, "PBE0-D3(BJ)": 91.1, "r²SCAN-D4": 95.8}, {"member": "Rh(hfac)(CO)2 + Si2H6 → Rh(SiH3)(CO)2 + SiH3OC(CF3)(CHC(CF3)(O)) (hfac is hexafluoroacetylacetonate, C5HO2F6)", "ωB97M-V": 53.4, "PW6B95-D3(BJ)": 55.5, "PBE0-D3(BJ)": 68.6, "r²SCAN-D4": 81.6}], "agreement": {"margin": 4.0, "all methods": {"on_each_member's_sign": {"agree": 2, "disagree": 0}, "on_each_pair's_order": {"agree": 1, "disagree": 0}}, "PW6B95-D3(BJ) against ωB97M-V": {"on_each_member's_sign": {"agree": 2, "disagree": 0}, "on_each_pair's_order": {"agree": 1, "disagree": 0}, "mean_difference": 1.0, "mean_absolute_difference_as_percent_of_the_mean_size": 1.7, "mean_absolute_difference_in_changes_between_members_as_percent_of_their_mean_size": 9.1}, "PBE0-D3(BJ) against ωB97M-V": {"on_each_member's_sign": {"agree": 2, "disagree": 0}, "on_each_pair's_order": {"agree": 1, "disagree": 0}, "mean_difference": 14.3, "mean_absolute_difference_as_percent_of_the_mean_size": 21.8, "mean_absolute_difference_in_changes_between_members_as_percent_of_their_mean_size": 7.4}, "r²SCAN-D4 against ωB97M-V": {"on_each_member's_sign": {"agree": 2, "disagree": 0}, "on_each_pair's_order": {"agree": 1, "disagree": 0}, "mean_difference": 23.1, "mean_absolute_difference_as_percent_of_the_mean_size": 35.3, "mean_absolute_difference_in_changes_between_members_as_percent_of_their_mean_size": 41.6}}}, {"quantity": "the enthalpy of the fastest path's highest saddle over the free reactants at 298 K, in kJ/mol", "methods_and_checks": ["Single points in def2-TZVPD in PySCF, on ωB97X-D3(BJ) structures (or in a few cases ωB97X-V's) that the learned potential OrbMol-v2 proposed, with harmonic thermal terms. Each is one reaction of free molecules in the gas, which was listed by rule, and the pair may react faster in another way. Against measurements on small molecules, ωB97M-V missed three of our five marks. Its reaction enthalpies are off by 7 kJ/mol on average (8%) in 27 cases with no transition metal, which passed, and by 20 (24%) in 14 with one, which missed. Its 16 rates of abstraction are off threefold on average, which passed. Its 12 other rates are off twentyfold, and their changes between like cases by 106%, which missed. The worst are its only two of transition metals: Ti(NMe2)4 with NH3 is ten million times too slow, for no known reason, and Fe(CO)4 with H2, which changes spin, 20,000 times too fast. Its 20 activation energies are off by 7 kJ/mol (42%), which missed. In that order CCSD(T), which lacks that Ti case, is off by 6%, 16%, elevenfold, eightfold and 21%. Four more cases have no calculated rate. Nearly all the rates are of silanes and germanes, and none is of Mo, W, Ru, Rh or Ir, nor of an exchange between centres, a silylation, an addition to an oxo or a transfer of O."], "members": [{"member": "Ir(hfac)(CO)2 + Si2H6 → Ir(SiH3)(CO)2 + SiH3OC(CF3)(CHC(CF3)(O)) (hfac is hexafluoroacetylacetonate, C5HO2F6)", "ωB97M-V": 69.8, "PW6B95-D3(BJ)": 71.8, "PBE0-D3(BJ)": 68.5, "r²SCAN-D4": 68.9}, {"member": "Rh(hfac)(CO)2 + Si2H6 → Rh(SiH3)(CO)2 + SiH3OC(CF3)(CHC(CF3)(O)) (hfac is hexafluoroacetylacetonate, C5HO2F6)", "ωB97M-V": 76.3, "PW6B95-D3(BJ)": 79.2, "PBE0-D3(BJ)": 91.8, "r²SCAN-D4": 94.0}], "agreement": {"margin": 4.0, "all methods": {"on_each_member's_sign": {"agree": 2, "disagree": 0}, "on_each_pair's_order": {"agree": 1, "disagree": 0}}, "PW6B95-D3(BJ) against ωB97M-V": {"on_each_member's_sign": {"agree": 2, "disagree": 0}, "on_each_pair's_order": {"agree": 1, "disagree": 0}, "mean_difference": 2.45, "mean_absolute_difference_as_percent_of_the_mean_size": 3.4, "mean_absolute_difference_in_changes_between_members_as_percent_of_their_mean_size": 13.8}, "PBE0-D3(BJ) against ωB97M-V": {"on_each_member's_sign": {"agree": 2, "disagree": 0}, "on_each_pair's_order": {"agree": 1, "disagree": 0}, "mean_difference": 7.1, "mean_absolute_difference_as_percent_of_the_mean_size": 11.5, "mean_absolute_difference_in_changes_between_members_as_percent_of_their_mean_size": 258.5}, "r²SCAN-D4 against ωB97M-V": {"on_each_member's_sign": {"agree": 2, "disagree": 0}, "on_each_pair's_order": {"agree": 1, "disagree": 0}, "mean_difference": 8.4, "mean_absolute_difference_as_percent_of_the_mean_size": 12.7, "mean_absolute_difference_in_changes_between_members_as_percent_of_their_mean_size": 286.2}}}]}